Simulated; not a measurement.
{"material": "amorphous Si₆₉Sr₃₁ oxynitride with 35% N", "family": "silicate, aluminate and oxynitride glasses", "design": {"Al": 0, "Mg": 0, "Sr": 31, "La": 0, "Y": 0, "Sc": 0, "Ta": 0, "Ti": 0, "nitrogen": 35}, "nominal_atomic_percent": {"Si": 28.3, "Sr": 12.71, "O": 38.34, "N": 20.65}, "method": "One small cell of this glass, which a learned potential quenched from the melt. r²SCAN in the DFT code relaxed the atoms without spin, in a cell whose volume the potential had set, and HSE06 was run on the result. A gap lies between a cell's highest filled and lowest empty levels at Γ, so tail and defect states count. The formation energy is from the elements' crystals and O₂ and N₂ molecules, with no correction. The quench is many orders of magnitude faster than any real melt's, and the glass has no hydrogen or pores, so a deposited film may be denser or lighter. This composition may crystallise, unmix or lose nitrogen when it is really melted.", "check_against_measurements": "None of these values has been checked against measurements.", "atoms_in_the_cell": {"N": 16, "O": 30, "Si": 22, "Sr": 10}, "shows_crystalline_order": false, "formation_energy_ev_per_atom": -2.347, "r2scan_gap_ev": 3.617, "hse06_gap_ev": 4.518, "relaxation": {"converged": true, "steps": 10, "energy_change_ev": -0.188, "largest_force_left_ev_per_angstrom": 0.032}, "structure_from_the_learned_potential": {"cubic_cell_side_angstrom": 10.323, "positions_angstrom": {"N": [[0.032, 0.78, 8.244], [9.389, 8.177, 2.116], [5.966, 7.256, 9.964], [9.23, 2.761, 9.959], [3.757, 1.323, 4.865], [8.483, 5.836, 3.244], [1.948, 5.103, 9.938], [5.254, 8.266, 2.505], [6.304, 3.086, 7.087], [4.443, 9.376, 10.279], [4.966, 3.491, 4.597], [4.851, 9.321, 7.827], [9.741, 5.321, 0.713], [4.667, 1.776, 9.096], [2.657, 9.213, 3.704], [4.917, 4.711, 8.987]], "O": [[3.825, 6.743, 4.215], [6.321, 7.604, 6.921], [7.426, 5.643, 8.268], [3.793, 2.459, 2.365], [3.642, 3.29, 7.106], [1.35, 5.844, 6.028], [2.0, 1.382, 0.723], [1.453, 3.682, 1.948], [9.58, 0.063, 0.598], [3.556, 6.973, 8.856], [0.305, 3.761, 7.097], [10.142, 4.055, 4.477], [7.166, 9.333, 0.989], [8.553, 3.346, 2.253], [9.094, 8.056, 9.715], [7.835, 0.659, 9.073], [5.014, 8.893, 5.038], [0.795, 8.609, 7.299], [7.064, 9.998, 6.073], [6.033, 1.24, 3.035], [1.486, 0.324, 5.868], [7.717, 3.454, 4.741], [2.558, 0.169, 8.41], [6.416, 5.434, 5.742], [2.205, 3.592, 5.086], [8.799, 6.848, 6.396], [4.138, 5.721, 1.034], [0.972, 6.28, 2.275], [7.141, 4.596, 0.347], [1.572, 1.302, 3.313]], "Si": [[8.716, 3.952, 0.692], [8.736, 4.234, 3.66], [9.32, 1.096, 9.603], [3.583, 5.536, 9.887], [4.773, 2.006, 3.612], [5.682, 8.513, 0.928], [2.375, 0.375, 4.46], [8.799, 8.898, 0.716], [2.174, 2.225, 2.063], [9.551, 6.477, 2.089], [4.158, 0.209, 8.882], [6.343, 3.77, 5.587], [6.361, 5.566, 9.549], [4.09, 8.272, 3.771], [0.87, 4.333, 5.7], [5.782, 9.113, 6.431], [3.573, 2.89, 5.515], [4.724, 8.111, 9.075], [1.129, 5.057, 1.108], [7.342, 6.339, 6.769], [5.006, 3.126, 8.142], [1.218, 10.16, 7.468]], "Sr": [[8.652, 9.12, 7.666], [3.771, 6.017, 6.431], [1.707, 2.661, 8.968], [5.571, 5.639, 2.839], [6.433, 1.605, 0.572], [1.702, 9.421, 1.288], [8.656, 2.375, 7.102], [7.198, 9.51, 3.597], [0.082, 6.233, 8.385], [0.621, 7.646, 4.731]]}}, "structure_relaxed_by_dft": {"cubic_cell_side_angstrom": 10.323, "positions_angstrom": {"N": [[0.016, 0.717, 8.262], [9.437, 8.198, 2.122], [5.968, 7.267, 9.952], [9.234, 2.726, 10.01], [3.759, 1.318, 4.878], [8.603, 5.871, 3.32], [1.963, 5.097, 9.907], [5.221, 8.254, 2.492], [6.327, 3.101, 7.094], [4.444, 9.375, 10.237], [4.959, 3.494, 4.62], [4.894, 9.353, 7.796], [9.772, 5.317, 0.75], [4.688, 1.791, 9.102], [2.63, 9.204, 3.771], [4.925, 4.721, 9.01]], "O": [[3.852, 6.8, 4.309], [6.338, 7.647, 6.856], [7.415, 5.698, 8.232], [3.794, 2.444, 2.382], [3.642, 3.299, 7.13], [1.291, 5.763, 6.067], [2.008, 1.373, 0.742], [1.487, 3.692, 1.933], [9.539, 0.049, 0.58], [3.577, 6.989, 8.824], [0.247, 3.642, 7.085], [10.144, 3.962, 4.471], [7.151, 9.322, 0.99], [8.495, 3.389, 2.253], [9.06, 7.988, 9.747], [7.824, 0.683, 9.022], [5.081, 9.017, 4.98], [0.81, 8.598, 7.236], [7.144, 10.049, 6.065], [6.056, 1.284, 3.041], [1.437, 0.396, 5.872], [7.695, 3.487, 4.729], [2.589, 0.175, 8.347], [6.404, 5.464, 5.721], [2.203, 3.562, 5.116], [8.805, 6.848, 6.379], [4.092, 5.793, 1.054], [1.033, 6.324, 2.241], [7.176, 4.64, 0.32], [1.565, 1.298, 3.315]], "Si": [[8.736, 3.959, 0.687], [8.756, 4.242, 3.664], [9.297, 1.087, 9.59], [3.589, 5.57, 9.9], [4.777, 2.009, 3.626], [5.657, 8.518, 0.914], [2.353, 0.389, 4.483], [8.796, 8.877, 0.723], [2.177, 2.224, 2.073], [9.609, 6.491, 2.112], [4.17, 0.225, 8.867], [6.345, 3.804, 5.601], [6.383, 5.583, 9.525], [4.094, 8.315, 3.804], [0.834, 4.244, 5.718], [5.836, 9.171, 6.397], [3.579, 2.877, 5.543], [4.759, 8.123, 9.03], [1.167, 5.072, 1.102], [7.336, 6.371, 6.728], [5.022, 3.141, 8.148], [1.215, 10.15, 7.456]], "Sr": [[8.651, 9.061, 7.727], [3.7, 5.986, 6.47], [1.673, 2.632, 8.988], [5.479, 5.645, 2.876], [6.48, 1.598, 0.556], [1.621, 9.42, 1.366], [8.6, 2.15, 6.926], [7.182, 9.524, 3.571], [0.009, 6.132, 8.399], [0.58, 7.568, 4.774]]}}, "run_times": ["a learned potential's quench at 7 K/ps in LAMMPS, 4 melts to a run, 4 runs (397 to 400 atoms): 4,275 to 4,662 s each on 4 vCPUs (AMD EPYC).", "a learned potential's quench of 6 small cells in LAMMPS (78 atoms): 188 s on 4 vCPUs (AMD EPYC).", "r²SCAN relaxation, 6 runs (78 atoms): 23 to 56 s each on 16 vCPUs (AMD EPYC).", "r²SCAN single point, 6 runs (78 atoms): 6 to 10 s each on 16 vCPUs (AMD EPYC).", "HSE06 single point, 6 runs (78 atoms): 14 to 22 s each on 16 vCPUs (AMD EPYC)."]}